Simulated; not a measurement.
{"series": "Wet etching by water, helped by NH₃, with 3 further water molecules: SiF₃ bound to SiH₃ through a bridge", "what_changes": "the bridge", "about": "These values are gathered from the members' own records, and the series may have further members that aren't given here. A pair of members is compared in the methods that have both. The methods disagree on it if two put it in opposite orders, each by more than any stated margin, and it's otherwise too close to tell if one is within that margin. Signs are counted likewise. A percentage is null where the mean size is within the margin. Agreement between methods doesn't show that they're right.", "quantities": [{"quantity": "the free-energy barrier at 25 °C, in kJ/mol, as the largest rise from the separate reactants, their complex or an intermediate", "methods_and_checks": ["Each cluster is a free molecule, whose name gives the bond that breaks after a dash, or as atoms 1 and 2 of its SMILES, and one step's rate isn't a film's etch rate. The functionals' values are def2-TZVPD single points by PySCF 2.15.1, in SMD water unless another continuum is named, on B3LYP-D4's structures, which a learned potential proposed, and with B3LYP-D4's vibrations. Any CCSD(T) is Psi4 1.11's DLPNO, with MP2's correction to the basis limit and ωB97M-V's solvation. The separate reactants are the cluster alone, and the etchant with its waters, each at 1 mol/L but for water, which is pure. Every method's barrier is along the path whose top is the lowest found by ωB97M-V, though it may start from a minimum beside that path, and every method's highest free energy is on that same path, which needn't be the lowest by the other methods. These calculations missed their check against measurements. ωB97M-V's barriers are 13 kJ/mol (17%) off on average for molecules in water, and order 49 of 53 clearly different pairs rightly, but its differences are about as far off as the measured ones are large. Against films' etch rates it's 27 kJ/mol (30%) off for Si, Ge and their compounds, and 44 (54%) too low for metals' oxides. It orders only 24 of 35 clear pairs of films rightly, and wrongly makes nitride faster than silica in dilute HF, and Ge slower than Si in H₂O₂.", "Water's own path also runs in such a bath, so a barrier above water's doesn't mean that this etchant slows the step."], "members": [{"member": "SiF₃–OSiH₃", "note": "Associative.", "ωB97M-V": 59.7, "PBE0-D3(BJ)": 57.6, "r²SCAN-D4": 45.1, "LC-ωPBE-D3(BJ)": 53.2, "CCSD(T)": 74.1, "ωB97M-V in C-PCM": 69.2}, {"member": "SiF₃–NHSiH₃", "note": "Associative. Its record lists a doubt.", "ωB97M-V": 33.7, "PBE0-D3(BJ)": 28.3, "r²SCAN-D4": 25.8, "LC-ωPBE-D3(BJ)": 31.2, "ωB97M-V in C-PCM": 33.3}, {"member": "SiF₃–N(SiH₃)₂", "note": "Associative.", "ωB97M-V": 58.1, "PBE0-D3(BJ)": 50.1, "r²SCAN-D4": 45.9, "LC-ωPBE-D3(BJ)": 54.3, "ωB97M-V in C-PCM": 56.2}, {"member": "SiF₃–CH₂SiH₃", "note": "Associative.", "ωB97M-V": 135.2, "PBE0-D3(BJ)": 130.5, "r²SCAN-D4": 121.9, "LC-ωPBE-D3(BJ)": 135.2, "ωB97M-V in C-PCM": 132.6}], "agreement": {"margin": 4.0, "all methods": {"on_each_member's_sign": {"agree": 4, "disagree": 0}, "on_each_pair's_order": {"agree": 5, "disagree": 0, "too_close_to_tell": 1}}, "PBE0-D3(BJ) against ωB97M-V": {"on_each_member's_sign": {"agree": 4, "disagree": 0}, "on_each_pair's_order": {"agree": 5, "disagree": 0, "too_close_to_tell": 1}, "mean_difference": -5.05, "mean_absolute_difference_as_percent_of_the_mean_size": 7.0, "mean_absolute_difference_in_changes_between_members_as_percent_of_their_mean_size": 6.0}, "r²SCAN-D4 against ωB97M-V": {"on_each_member's_sign": {"agree": 4, "disagree": 0}, "on_each_pair's_order": {"agree": 5, "disagree": 0, "too_close_to_tell": 1}, "mean_difference": -12.0, "mean_absolute_difference_as_percent_of_the_mean_size": 16.7, "mean_absolute_difference_in_changes_between_members_as_percent_of_their_mean_size": 6.9}, "LC-ωPBE-D3(BJ) against ωB97M-V": {"on_each_member's_sign": {"agree": 4, "disagree": 0}, "on_each_pair's_order": {"agree": 5, "disagree": 0, "too_close_to_tell": 1}, "mean_difference": -3.2, "mean_absolute_difference_as_percent_of_the_mean_size": 4.5, "mean_absolute_difference_in_changes_between_members_as_percent_of_their_mean_size": 6.8}, "ωB97M-V in C-PCM against ωB97M-V": {"on_each_member's_sign": {"agree": 4, "disagree": 0}, "on_each_pair's_order": {"agree": 5, "disagree": 0, "too_close_to_tell": 1}, "mean_difference": 1.15, "mean_absolute_difference_as_percent_of_the_mean_size": 5.0, "mean_absolute_difference_in_changes_between_members_as_percent_of_their_mean_size": 12.3}}}, {"quantity": "the path's highest free energy above the separate reactants at 25 °C, in kJ/mol", "methods_and_checks": ["Each cluster is a free molecule, whose name gives the bond that breaks after a dash, or as atoms 1 and 2 of its SMILES, and one step's rate isn't a film's etch rate. The functionals' values are def2-TZVPD single points by PySCF 2.15.1, in SMD water unless another continuum is named, on B3LYP-D4's structures, which a learned potential proposed, and with B3LYP-D4's vibrations. Any CCSD(T) is Psi4 1.11's DLPNO, with MP2's correction to the basis limit and ωB97M-V's solvation. The separate reactants are the cluster alone, and the etchant with its waters, each at 1 mol/L but for water, which is pure. Every method's barrier is along the path whose top is the lowest found by ωB97M-V, though it may start from a minimum beside that path, and every method's highest free energy is on that same path, which needn't be the lowest by the other methods. These calculations missed their check against measurements. ωB97M-V's barriers are 13 kJ/mol (17%) off on average for molecules in water, and order 49 of 53 clearly different pairs rightly, but its differences are about as far off as the measured ones are large. Against films' etch rates it's 27 kJ/mol (30%) off for Si, Ge and their compounds, and 44 (54%) too low for metals' oxides. It orders only 24 of 35 clear pairs of films rightly, and wrongly makes nitride faster than silica in dilute HF, and Ge slower than Si in H₂O₂.", "Water's own path also runs in such a bath, so a barrier above water's doesn't mean that this etchant slows the step."], "members": [{"member": "SiF₃–OSiH₃", "ωB97M-V": 28.9, "PBE0-D3(BJ)": 32.2, "r²SCAN-D4": 26.0, "LC-ωPBE-D3(BJ)": 32.4, "CCSD(T)": 47.9, "ωB97M-V in C-PCM": 36.7}, {"member": "SiF₃–NHSiH₃", "ωB97M-V": 26.6, "PBE0-D3(BJ)": 28.3, "r²SCAN-D4": 24.4, "LC-ωPBE-D3(BJ)": 28.6, "ωB97M-V in C-PCM": 33.3}, {"member": "SiF₃–N(SiH₃)₂", "ωB97M-V": 33.0, "PBE0-D3(BJ)": 36.9, "r²SCAN-D4": 30.9, "LC-ωPBE-D3(BJ)": 36.3, "ωB97M-V in C-PCM": 37.3}, {"member": "SiF₃–CH₂SiH₃", "ωB97M-V": 117.2, "PBE0-D3(BJ)": 116.2, "r²SCAN-D4": 100.4, "LC-ωPBE-D3(BJ)": 116.6, "ωB97M-V in C-PCM": 121.4}], "agreement": {"margin": 4.0, "all methods": {"on_each_member's_sign": {"agree": 4, "disagree": 0}, "on_each_pair's_order": {"agree": 3, "disagree": 0, "too_close_to_tell": 3}}, "PBE0-D3(BJ) against ωB97M-V": {"on_each_member's_sign": {"agree": 4, "disagree": 0}, "on_each_pair's_order": {"agree": 5, "disagree": 0, "too_close_to_tell": 1}, "mean_difference": 1.98, "mean_absolute_difference_as_percent_of_the_mean_size": 4.8, "mean_absolute_difference_in_changes_between_members_as_percent_of_their_mean_size": 5.9}, "r²SCAN-D4 against ωB97M-V": {"on_each_member's_sign": {"agree": 4, "disagree": 0}, "on_each_pair's_order": {"agree": 5, "disagree": 0, "too_close_to_tell": 1}, "mean_difference": -6.0, "mean_absolute_difference_as_percent_of_the_mean_size": 11.7, "mean_absolute_difference_in_changes_between_members_as_percent_of_their_mean_size": 16.2}, "LC-ωPBE-D3(BJ) against ωB97M-V": {"on_each_member's_sign": {"agree": 4, "disagree": 0}, "on_each_pair's_order": {"agree": 4, "disagree": 0, "too_close_to_tell": 2}, "mean_difference": 2.05, "mean_absolute_difference_as_percent_of_the_mean_size": 4.6, "mean_absolute_difference_in_changes_between_members_as_percent_of_their_mean_size": 4.9}, "ωB97M-V in C-PCM against ωB97M-V": {"on_each_member's_sign": {"agree": 4, "disagree": 0}, "on_each_pair's_order": {"agree": 3, "disagree": 0, "too_close_to_tell": 3}, "mean_difference": 5.75, "mean_absolute_difference_as_percent_of_the_mean_size": 11.2, "mean_absolute_difference_in_changes_between_members_as_percent_of_their_mean_size": 4.8}}}]}